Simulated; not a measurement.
{"series": "Pairs of a vacancy of Zn with a defect on a site of Zn in crystalline InGaZnO4 with Ga and Zn ordered, at the charge -1", "what_changes": "the partner", "about": "These values are gathered from the members' own records, and the series may have further members that aren't given here. A pair of members is compared in the methods that have both. The methods disagree on it if two put it in opposite orders, each by more than any stated margin, and it's otherwise too close to tell if one is within that margin. Signs are counted likewise. A percentage is null where the mean size is within the margin. Agreement between methods doesn't show that they're right.", "quantities": [{"quantity": "the relaxation volume with the Fermi level tied to the valence band's edge, in Å³", "methods_and_checks": ["Plane-wave PAW DFT, from supercells' stresses, with each method on its own lattice. Against measurements, and as a share of their mean size, HSE06 missed the volumes of 12 dopants in Si, Ge, GaAs and diamond by 20% on average, the pressure shifts of 16 levels in Si, Ge, GaAs and InP by 19%, and the traceless dipoles of 6 defects in Si and diamond by 26%, with every clear sign right. Most of those levels' shifts are largely the band's own. No other host was checked, and so no oxide or nitride."], "members": [{"member": "Al on a site of Zn", "HSE06": -7.1, "DD-r²SCAN": -6.9, "r²SCAN": -7.5}, {"member": "Ga on a site of Zn", "HSE06": -3.3, "DD-r²SCAN": -3.4, "r²SCAN": -4.0}, {"member": "a vacancy of Zn", "HSE06": 0.3, "DD-r²SCAN": -0.8, "r²SCAN": -1.6}], "agreement": {"margin": 0.7, "all methods": {"on_each_member's_sign": {"agree": 2, "disagree": 0, "too_close_to_tell": 1}, "on_each_pair's_order": {"agree": 3, "disagree": 0}}, "DD-r²SCAN against HSE06": {"on_each_member's_sign": {"agree": 2, "disagree": 0, "too_close_to_tell": 1}, "on_each_pair's_order": {"agree": 3, "disagree": 0}, "mean_difference": -0.333, "mean_absolute_difference_as_percent_of_the_mean_size": 13.1, "mean_absolute_difference_in_changes_between_members_as_percent_of_their_mean_size": 17.6}, "r²SCAN against HSE06": {"on_each_member's_sign": {"agree": 2, "disagree": 0, "too_close_to_tell": 1}, "on_each_pair's_order": {"agree": 3, "disagree": 0}, "mean_difference": -1.0, "mean_absolute_difference_as_percent_of_the_mean_size": 28.0, "mean_absolute_difference_in_changes_between_members_as_percent_of_their_mean_size": 20.3}}}]}